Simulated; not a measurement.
{"material": "Fm-3m YSe(100) on P4/nmm SnO(001)", "family": "metals on semiconductors and insulators", "design": {"substrate": "SnO", "film": "YSe", "fit": 1}, "method": "One abrupt interface between two stoichiometric slabs in vacuum, at 0 K, with the film strained to the substrate. Indices are on the axes of each space group's standard setting. Each crystal was relaxed beforehand in r²SCAN+rVV10 in VASP. The learned potential PET-MAD ranked its faces and endings, and with D3 chose the arrangement, and but for magnetic metals and some other magnets set the film's thinning and inner displacements and each slab's far face, which DFT holds as they are. r²SCAN+rVV10 in our DFT code (PAW, 480 eV, dipole correction) relaxed up to 6 Å on each side of the interface, and the same atoms of each slab alone, for up to three pairs of endings. The values are those of the pair with the highest work of separation less the cost of its two cuts, which is the potential's less what the bare slabs gain in DFT. Band edges are those of the unstrained bulk crystals in HSE06, plus any spin–orbit shift from r²SCAN in VASP, lined up by the atoms' potentials in each slab's middle, and followed to the interface along any field there.", "check_against_measurements": {"summary": "The barriers were compared with published measurements on 249 pairs, whatever face was measured and with a pair's two barriers related by its measured gap, and were 0.45 eV off for electrons and 0.53 for holes (root mean square), with the largest misses on wide gaps. Their differences between two substrates under one metal beat predicting none, though for electrons only narrowly without the gaps of over 5 eV, but those between two metals on one substrate didn't: they were 0.44 eV off against 0.38, though 70% of those measured at 0.2 eV or more had the right sign. The works were compared with those of 62 pairs, mostly from liquid drops on ceramics or glass and then raised by 28% (the median by which the solid metals' calculated surface energies exceed their liquids' measured surface tensions), and were 0.76 J/m² too high on average, most of all on nitrides, SiC and diamond, and their differences were worse than predicting none (1.04 against 0.54 J/m²). The dipole is unchecked. Where two metals' barriers were calculated to differ by 0.65 eV or more, the measured difference was typically a third of that, so a ranking of metals is the calculation's, and may not hold in real contacts. The 25 electron barriers that were calculated at 0.6 eV or less, with 1.5 eV or more for holes, were 0.5 eV too low on average. About a fifth of the library was added after this comparison: most of its magnets, ordered alloys and semimetals, every crystal of over 24 atoms, and those with Pr, Nd or a noble gas. Eleven electron barriers with those metals, seven of them Cr's, were then 0.77 eV off, or 0.43 without Cr on BN, which was 2.2 eV too low. Three more were stopped unfinished.", "properties": {"electron barrier": {"bar": "missed, with an error in a change of substrate of 0.63 eV, against a bar of 0.40 and 1.31 for predicting no change", "least_change_taken_as_resolved": "0.65 eV"}, "hole barrier": {"bar": "missed, with an error in a change of substrate of 0.80 eV, against a bar of 0.40 and 1.71 for predicting no change", "least_change_taken_as_resolved": "0.8 eV"}}, "failed": {"a barrier's change between two metals on one substrate": "an error of 0.44 eV, against a bar of 0.40 and 0.38 for predicting no change", "work of separation": "an error in a change of 1.04 J/m², against a bar of 0.45 and 0.54 for predicting no change"}}, "known_limit": "Against measurements of liquid metals on crystals with a gap, this method's works of separation did worse than predicting no change. They are those of ideal, clean faces, and can be many times the measured ones, above all on diamond, SiC and nitrides.", "warnings": ["Nothing tests how far the two crystals would react in time, or whether this interface could be grown. Other faces, endings or oxygen contents can give very different values."], "caution": "Some of these results are doubtful; see the notes after them.", "substrate": {"formula": "SnO", "space_group": "P4/nmm", "lattice_lengths_A": [3.797, 3.797, 4.771], "face": "(001)", "cells_in_the_ending": 1, "outer_planes_before_relaxing": "Sn, O₂ at 1.2 Å, Sn at 2.3 Å", "on_the_relaxed_bare_face": "each element's outermost atom lies at a depth of 0.0 Å for Sn and 1.2 Å for O", "hse06_gap_eV": 0.24, "r2scan_rvv10_gap_without_spin_orbit_coupling_eV": -0.01, "spin_orbit_coupling_included": true, "bare_ionisation_energy_eV": 4.37, "bare_electron_affinity_eV": 4.13}, "film": {"formula": "YSe", "space_group": "Fm-3m", "lattice_lengths_A": [5.742, 5.742, 5.742], "face": "(100)", "cells_in_the_ending": 1, "outer_planes_before_relaxing": "YSe, YSe at 2.9 Å", "on_the_relaxed_bare_face": "each element's outermost atom lies at a depth of 0.0 Å for Se and 0.3 Å for Y", "note": "The lattice lengths are the unstrained crystal's, and the bare levels the strained film's.", "bare_work_function_eV": 2.51}, "fit": "4 cells of YSe(100) on 5 of SnO(001), with [01-1] along [120], in 72.1 Å² and 140 atoms; the film is strained by +4.6% and +4.6% in the plane and −1.2% along its normal", "values": {"electron_barrier_eV": -0.36, "hole_barrier_eV": 0.6, "work_of_separation_J_per_m2": 0.59, "shortest_distance_across_A": 3.31, "interface_dipole_eV": -1.26}, "standard_errors": {"electron_barrier_eV": 0.36, "hole_barrier_eV": 0.36, "interface_dipole_eV": 0.36}, "definitions": {"electron_barrier_eV": "The substrate's conduction edge less the Fermi level.", "hole_barrier_eV": "The Fermi level less the substrate's valence edge.", "work_of_separation_J_per_m2": "The energy to part the interface into two relaxed slabs, with the film still strained.", "shortest_distance_across_A": "The shortest distance between an atom of the substrate and one of the film.", "interface_dipole_eV": "How far joining raises the film's levels against the substrate's, from where a common vacuum level puts them.", "standard_errors": "Rough allowances for tied endings, a field in a slab, charge in r²SCAN's bands or a semimetal's gap on the k-mesh. They aren't statistical, and leave out the method's own error."}, "search": ["the learned potential PET-MAD, with D3's dispersion, relaxed 32 placings, and has a work of separation of 0.61 J/m² for this one", "SnO ends, before relaxing and in one cell of its face, in Sn, O₂ at 1.2 Å, Sn at 2.3 Å", "YSe ends, before relaxing and in one cell of its face, in YSe, YSe at 2.9 Å"], "other_endings": [], "bonding": "shortest distance across 3.31 Å (Se–Sn, the film's atom first); contacts within 1.17 times their covalent radii and 0.7 Å of both atoms' shortest: Y–Sn 5.5 per nm² at 3.34–3.35 Å", "structure": {"cell_A": [[3.797, 7.594, 0.0], [-7.594, 3.797, 0.0], [0.0, 0.0, 50.4]], "symbols": "Sn O O Sn Sn O O Sn Sn O O Sn Sn O O Sn Sn O O Sn Sn O O Sn Sn O O Sn Sn O O Sn Sn O O Sn Sn O O Sn Sn O O Sn Sn O O Sn Sn O O Sn Sn O O Sn Sn O O Sn Sn O O Sn Sn O O Sn Sn O O Sn Sn O O Sn Sn O O Sn Sn O O Sn Sn O O Sn Sn O O Sn Sn O O Sn Sn O O Sn Y Se Y Se Y Se Y Se Y Se Y Se Y Se Y Se Y Se Y Se Y Se Y Se Y Se Y Se Y Se Y Se Y Se Y Se Y Se Y Se", "substrate_atoms": 100, "positions_from_the_learned_potential_A": [[-3.8, 5.7, 7.0], [-3.8, 3.8, 8.16], [-1.9, 5.7, 8.16], [-1.9, 3.8, 9.31], [-3.8, 5.7, 11.91], [-3.8, 3.8, 13.06], [-1.9, 5.7, 13.06], [-1.9, 3.8, 14.21], [-3.8, 5.7, 16.68], [-3.8, 3.8, 17.83], [-1.9, 5.7, 17.83], [-1.9, 3.8, 18.98], [-3.8, 5.7, 21.45], [-3.8, 3.8, 22.6], [-1.9, 5.7, 22.6], [-1.9, 3.8, 23.75], [-3.75, 5.81, 26.39], [-3.73, 3.86, 27.43], [-1.86, 5.83, 27.62], [-1.98, 3.9, 28.72], [-3.8, 9.5, 7.0], [-3.8, 7.6, 8.16], [-1.9, 9.5, 8.16], [-1.9, 7.6, 9.31], [-3.8, 9.49, 11.91], [-3.8, 7.59, 13.06], [-1.9, 9.49, 13.06], [-1.9, 7.59, 14.21], [-3.8, 9.49, 16.68], [-3.8, 7.59, 17.83], [-1.9, 9.49, 17.83], [-1.9, 7.59, 18.98], [-3.8, 9.49, 21.45], [-3.8, 7.59, 22.6], [-1.9, 9.49, 22.6], [-1.9, 7.59, 23.75], [-3.84, 9.37, 26.39], [-3.79, 7.59, 27.8], [-1.82, 9.42, 27.41], [-1.79, 7.69, 28.72], [-0.0, 1.9, 7.0], [-0.01, 0.0, 8.16], [-5.7, 5.7, 8.16], [-5.7, 3.8, 9.31], [-0.0, 1.9, 11.91], [0.0, 0.0, 13.06], [-5.7, 5.7, 13.06], [-5.7, 3.8, 14.21], [-0.0, 1.9, 16.68], [0.0, 0.0, 17.83], [-5.7, 5.7, 17.83], [-5.7, 3.8, 18.98], [-0.0, 1.9, 21.45], [0.0, 0.0, 22.6], [-5.7, 5.7, 22.6], [-5.7, 3.8, 23.75], [-0.11, 1.93, 26.39], [3.75, 7.52, 27.43], [-5.76, 5.74, 27.44], [-5.68, 3.78, 28.53], [-0.0, 5.7, 7.0], [-0.01, 3.8, 8.16], [1.89, 5.7, 8.16], [1.89, 3.8, 9.31], [-0.0, 5.7, 11.91], [-0.0, 3.8, 13.06], [1.9, 5.7, 13.06], [1.9, 3.8, 14.21], [-0.0, 5.7, 16.68], [-0.0, 3.8, 17.83], [1.9, 5.7, 17.83], [1.9, 3.8, 18.98], [-0.0, 5.7, 21.45], [-0.0, 3.8, 22.6], [1.9, 5.7, 22.6], [1.9, 3.8, 23.75], [0.01, 5.69, 26.43], [-0.12, 3.82, 27.62], [1.88, 5.56, 27.63], [1.8, 3.69, 28.73], [-3.8, 1.9, 7.0], [-0.01, 7.6, 8.16], [-1.9, 1.9, 8.16], [1.89, 7.6, 9.31], [-0.0, 9.49, 11.91], [-0.0, 7.59, 13.06], [-1.9, 1.9, 13.06], [1.9, 7.59, 14.21], [-0.0, 9.49, 16.68], [-0.0, 7.59, 17.83], [-1.9, 1.9, 17.83], [1.9, 7.59, 18.98], [-0.0, 9.49, 21.45], [-0.0, 7.59, 22.6], [-1.9, 1.9, 22.6], [1.9, 7.59, 23.75], [-3.66, 1.85, 26.39], [0.14, 7.56, 27.63], [-1.89, 1.89, 27.8], [2.01, 7.49, 28.72], [2.87, 6.68, 43.06], [-5.67, 3.83, 43.4], [-5.66, 3.83, 40.46], [2.88, 6.68, 40.36], [2.88, 6.68, 37.58], [-5.67, 3.83, 37.58], [-5.68, 3.83, 34.77], [2.86, 6.68, 34.72], [2.77, 6.73, 31.92], [-5.69, 3.83, 31.96], [0.98, 2.88, 43.06], [-3.77, 7.63, 43.4], [-3.77, 7.63, 40.46], [0.98, 2.88, 40.36], [0.98, 2.88, 37.58], [-3.77, 7.63, 37.58], [-3.78, 7.62, 34.76], [0.97, 2.88, 34.72], [1.01, 2.95, 31.92], [-3.79, 7.61, 31.92], [-0.92, 8.58, 43.06], [-1.87, 1.93, 43.4], [-1.87, 1.93, 40.46], [-0.92, 8.58, 40.36], [-0.92, 8.58, 37.58], [-1.87, 1.93, 37.58], [-1.88, 1.93, 34.76], [-0.93, 8.57, 34.72], [-1.01, 8.49, 31.91], [-1.89, 1.92, 31.92], [-2.82, 4.78, 43.06], [0.03, 5.73, 43.4], [0.03, 5.73, 40.46], [-2.82, 4.78, 40.36], [-2.82, 4.78, 37.58], [0.03, 5.73, 37.58], [0.01, 5.72, 34.72], [-2.83, 4.77, 34.72], [-2.76, 4.7, 31.92], [0.01, 5.72, 31.84]], "relaxed_positions_A": [[-3.8, 5.7, 7.0], [-3.8, 3.8, 8.16], [-1.9, 5.7, 8.16], [-1.9, 3.8, 9.31], [-3.8, 5.7, 11.91], [-3.8, 3.8, 13.06], [-1.9, 5.7, 13.06], [-1.9, 3.8, 14.21], [-3.8, 5.7, 16.68], [-3.8, 3.8, 17.83], [-1.9, 5.7, 17.83], [-1.9, 3.8, 18.98], [-3.8, 5.7, 21.45], [-3.8, 3.8, 22.6], [-1.9, 5.7, 22.6], [-1.9, 3.8, 23.75], [-3.76, 5.8, 26.35], [-3.73, 3.86, 27.37], [-1.86, 5.84, 27.55], [-1.98, 3.89, 28.68], [-3.8, 9.5, 7.0], [-3.8, 7.6, 8.16], [-1.9, 9.5, 8.16], [-1.9, 7.6, 9.31], [-3.8, 9.49, 11.91], [-3.8, 7.59, 13.06], [-1.9, 9.49, 13.06], [-1.9, 7.59, 14.21], [-3.8, 9.49, 16.68], [-3.8, 7.59, 17.83], [-1.9, 9.49, 17.83], [-1.9, 7.59, 18.98], [-3.8, 9.49, 21.45], [-3.8, 7.59, 22.6], [-1.9, 9.49, 22.6], [-1.9, 7.59, 23.75], [-3.82, 9.39, 26.35], [-3.79, 7.59, 27.74], [-1.83, 9.43, 27.36], [-1.8, 7.69, 28.68], [-0.0, 1.9, 7.0], [-0.01, 0.0, 8.16], [-5.7, 5.7, 8.16], [-5.7, 3.8, 9.31], [0.0, 1.9, 11.91], [0.0, 0.0, 13.06], [-5.7, 5.7, 13.06], [-5.7, 3.8, 14.21], [0.0, 1.9, 16.68], [0.0, 0.0, 17.83], [-5.7, 5.7, 17.83], [-5.7, 3.8, 18.98], [0.0, 1.9, 21.45], [0.0, 0.0, 22.6], [-5.7, 5.7, 22.6], [-5.7, 3.8, 23.75], [-0.1, 1.93, 26.35], [3.74, 7.53, 27.36], [-5.76, 5.76, 27.37], [-5.69, 3.8, 28.57], [-0.0, 5.7, 7.0], [-0.01, 3.8, 8.16], [1.89, 5.7, 8.16], [1.89, 3.8, 9.31], [0.0, 5.7, 11.91], [0.0, 3.8, 13.06], [1.9, 5.7, 13.06], [1.9, 3.8, 14.21], [0.0, 5.7, 16.68], [0.0, 3.8, 17.83], [1.9, 5.7, 17.83], [1.9, 3.8, 18.98], [0.0, 5.7, 21.45], [0.0, 3.8, 22.6], [1.9, 5.7, 22.6], [1.9, 3.8, 23.75], [0.01, 5.7, 26.38], [-0.13, 3.83, 27.55], [1.87, 5.56, 27.55], [1.81, 3.71, 28.68], [-3.8, 1.9, 7.0], [-0.01, 7.6, 8.16], [-1.9, 1.9, 8.16], [1.89, 7.6, 9.31], [0.0, 9.49, 11.91], [0.0, 7.59, 13.06], [-1.9, 1.9, 13.06], [1.9, 7.59, 14.21], [0.0, 9.49, 16.68], [0.0, 7.59, 17.83], [-1.9, 1.9, 17.83], [1.9, 7.59, 18.98], [0.0, 9.49, 21.45], [0.0, 7.59, 22.6], [-1.9, 1.9, 22.6], [1.9, 7.59, 23.75], [-3.69, 1.87, 26.35], [0.15, 7.57, 27.55], [-1.89, 1.9, 27.74], [2.0, 7.5, 28.68], [2.86, 6.66, 42.96], [-5.68, 3.82, 43.3], [-5.68, 3.82, 40.37], [2.87, 6.67, 40.26], [2.86, 6.67, 37.49], [-5.68, 3.82, 37.49], [-5.68, 3.82, 34.66], [2.86, 6.67, 34.64], [2.79, 6.71, 31.83], [-5.69, 3.81, 31.88], [0.96, 2.87, 42.96], [-3.78, 7.61, 43.3], [-3.78, 7.62, 40.37], [0.97, 2.87, 40.26], [0.97, 2.87, 37.49], [-3.78, 7.62, 37.49], [-3.79, 7.61, 34.63], [0.96, 2.87, 34.64], [1.01, 2.93, 31.83], [-3.79, 7.61, 31.79], [-0.94, 8.56, 42.96], [-1.88, 1.92, 43.3], [-1.88, 1.92, 40.37], [-0.93, 8.57, 40.26], [-0.93, 8.56, 37.49], [-1.88, 1.92, 37.49], [-1.89, 1.92, 34.63], [-0.94, 8.56, 34.64], [-0.99, 8.49, 31.83], [-1.89, 1.91, 31.79], [-2.83, 4.76, 42.96], [0.02, 5.71, 43.3], [0.02, 5.72, 40.37], [-2.83, 4.77, 40.26], [-2.83, 4.77, 37.49], [0.02, 5.72, 37.49], [0.01, 5.71, 34.59], [-2.83, 4.77, 34.64], [-2.77, 4.71, 31.83], [0.01, 5.71, 31.71]], "largest_force_eV_per_A": 0.057}, "notes_on_the_results": {"warnings": ["r²SCAN all but closes SnO's gap, so its edges are less sure.", "The Fermi level has reached r²SCAN's own conduction band, whose carriers hold it back, so the barriers are less sure. The edges are read just behind the relaxed atoms.", "A negative barrier's size isn't reliable, since the edges were corrected after the charge had settled, and the k-mesh misses the band's extremum. It means that there is little or no barrier, and that the other is about the gap."]}, "run_times": ["structure search with the learned potential PET-MAD and D3 (140 atoms): 285 s on 16 vCPUs (AMD EPYC).", "r²SCAN+rVV10 potentials and edges of a bulk crystal in our DFT code (4 atoms): 7 s on 16 vCPUs (Intel Xeon).", "HSE06 band edges of a bulk crystal in our DFT code (4 atoms): 8 s on 16 vCPUs (AMD EPYC).", "r²SCAN+rVV10 relaxation of a slab in our DFT code, 3 runs (40 to 140 atoms): 16 to 318 s each on 16 vCPUs (Intel Xeon).", "r²SCAN+rVV10 single point of a slab in our DFT code, 3 runs (40 to 140 atoms): 24 to 436 s each on 16 vCPUs (Intel Xeon)."]}